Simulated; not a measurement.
{"formula": "Sc2MnC3", "space_group": "Pbam", "property": "magnetic ground state among collinear orders", "method": {"name": "r²SCAN", "program": "dft", "known_error": "On metals of V to Ni other than oxides and halides in our tests, it told rightly whether a magnet has a net moment or is an antiferromagnet in 82 of 96, made strong magnets' net moments 14% too large on average, and gave moments to 13 of 22 that have no magnetic order. Its competing phases and elements may have used any of our builds. Put on one zero, their energies agreed within 0.13 meV per atom in nine of ten, but about one magnetic run in fifty ended in another state."}, "notes": ["The moments are spins alone, and a site's is that within a sphere whose radius is about 0.4 of its atom's shortest bond.", "A label such as C2 counts that element's sites, in the structure's order.", "Plain r²SCAN's moments in the antiferromagnetic metals that we tested were about right where the measured ones are large, but 1 to 2 μB too high where those are about 2 μB or less. Plain r²SCAN also gives moments, small or large, to many metals that have no magnetic order."], "caution": "Some of these results are doubtful; see the notes after them.", "values": {"magnetic_order": "antiferromagnetic", "kind_of_order_is_decided_in_this_method": true, "net_moment_μB_per_formula_unit": 0.0, "site_moments_μB": {"Mn": [2.19, -2.19, 2.07, -2.07], "C2": [0.07, -0.07, 0.03, -0.03], "C3": [0.03, -0.03, 0.0]}, "list_of_orders": [{"order": "spins opposed in none of the Mn–Mn pairs at 3.29 Å, none at 3.95 Å and all at 4.91 Å", "energy_meV_per_magnetic_atom": -15.7}, {"order": "spins opposed in none of the Mn–Mn pairs at 3.29 Å, half at 3.95 Å and none at 4.91 Å", "energy_meV_per_magnetic_atom": -13.5}, {"order": "the ground state's order (spins opposed in all of the Mn–Mn pairs at 3.29 Å, half at 3.95 Å and none at 4.91 Å)", "energy_meV_per_magnetic_atom": -9.6}, {"order": "parallel spins", "energy_meV_per_magnetic_atom": 0}]}, "structure": {"cell": {"a": 5.813, "b": 14.007, "c": 3.301}, "sites": [["Sc", "2a", 0, 0, 0], ["Sc", "2d", 0, 0.5, 0.5], ["Sc", "4g", 0.1127, 0.3113, 0], ["Mn", "4h", 0.2, 0.1556, 0.5], ["C", "4g", 0.1802, 0.5896, 0], ["C", "4h", 0.1116, 0.7807, 0.5], ["C", "4h", 0.1461, 0.882, 0.5]], "relaxed_in": "r²SCAN", "starting_structure": "a guess, made by putting other elements into another crystal's structure, and relaxing or resizing it with learned potentials"}, "ground_state": {"method": "r²SCAN", "program": "dft", "energy_above_hull_meV_per_atom": 24}, "notes_on_the_results": {"notes": ["By their coarse meshes of k-points, the list's energies can be several meV off.", "Spins are opposed in all of the Mn–Mn pairs at 3.30 Å and in half at 3.93 Å.", "This is the lowest state found from 19 collinear starts. The list's distances and energies, per Mn, are from rougher runs with fewer k-points, on the structure relaxed from parallel spins. With the two compared states relaxed and with the full k-points, this state lies 19.4 meV per Mn below parallel spins. The order that is lowest in the list ends 2.5 meV per Mn above this one. The list leaves out further states, from +1.1 up.", "In its magnetic order, a distortion shifts atoms by up to 0.01 Å, which is averaged out in the structure that is given."]}}